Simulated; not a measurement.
{"material": "P6₃/mmc Zr₂N₂S(0001) on Pn-3m Cu₂O(111)", "family": "junctions of semiconductors and insulators", "design": {"substrate": "Cu2O", "film": "Zr2N2S", "fit": 1}, "method": "One abrupt interface between two stoichiometric slabs in vacuum, at 0 K, with the film strained to the substrate. Indices are on the axes of each space group's standard setting. Each crystal was relaxed beforehand in r²SCAN+rVV10 in VASP. The learned potential PET-MAD ranked its faces and endings, and with D3 chose the arrangement, and but for magnetic metals and some other magnets set the film's thinning and inner displacements and each slab's far face, which DFT holds as they are. r²SCAN+rVV10 in our DFT code (PAW, 480 eV, dipole correction) relaxed up to 6 Å on each side of the interface, and the same atoms of each slab alone, for up to three pairs of endings. The values are those of the pair with the highest work of separation less the cost of its two cuts, which is the potential's less what the bare slabs gain in DFT. Band edges are those of the unstrained bulk crystals in HSE06, plus any spin–orbit shift from r²SCAN in VASP, lined up by the atoms' potentials in each slab's middle, and followed to the interface along any field there.", "check_against_measurements": {"summary": "The valence offsets were compared with published measurements on 103 pairs, whatever face was measured, and the conduction offsets on 40, many of them derived from measured gaps. They were 0.91 and 0.93 eV off (root mean square). Half of the valence offsets were within 0.38 eV, but 19 missed by over 1 eV, and the worst by 3.9 eV. Sorted afterwards, those with a face that is said to be made neutral by a partly filled plane, or with a warning of a field, did no better than predicting no change, and those with a gap of over 6 eV were about 1.2 eV off. The work and the dipole are unchecked. About a fifth of the library was added after this comparison: most of its magnets, ordered alloys and semimetals, every crystal of over 24 atoms, and those with Pr, Nd or a noble gas.", "properties": {"valence offset": {"bar": "missed, with a mean error in a change of 0.92 eV, against a bar of 0.35 and 1.76 for predicting no change", "least_change_taken_as_resolved": "0.95 eV"}, "conduction offset": {"bar": "missed, with a mean error in a change of 0.70 eV, against a bar of 0.35 and 1.42 for predicting no change", "least_change_taken_as_resolved": "0.95 eV"}}}, "warnings": ["Nothing tests how far the two crystals would react in time, or whether this interface could be grown. Other faces, endings or oxygen contents can give very different values."], "substrate": {"formula": "Cu2O", "space_group": "Pn-3m", "lattice_lengths_A": [4.24, 4.24, 4.24], "face": "(111)", "cells_in_the_ending": 1, "outer_planes_before_relaxing": "O, Cu₄ at 0.6 Å, O at 1.2 Å, O at 2.4 Å", "on_the_relaxed_bare_face": "each element's outermost atom lies at a depth of 0.0 Å for O and 0.6 Å for Cu", "hse06_gap_eV": 1.95, "r2scan_rvv10_gap_without_spin_orbit_coupling_eV": 0.79, "spin_orbit_coupling_included": true, "bare_ionisation_energy_eV": 5.73, "bare_electron_affinity_eV": 3.78}, "film": {"formula": "Zr2N2S", "space_group": "P6_3/mmc", "lattice_lengths_A": [3.612, 3.612, 12.842], "face": "(0001)", "cells_in_the_ending": 1, "outer_planes_before_relaxing": "N, Zr at 0.4 Å, S at 2.3 Å", "on_the_relaxed_bare_face": "each element's outermost atom lies at a depth of 0.0 Å for N, 0.6 Å for Zr and 2.5 Å for S", "note": "The lattice lengths are the unstrained crystal's, and the bare levels the strained film's.", "hse06_gap_eV": 1.43, "r2scan_rvv10_gap_without_spin_orbit_coupling_eV": 0.88, "spin_orbit_coupling_included": true, "bare_ionisation_energy_eV": 5.85, "bare_electron_affinity_eV": 4.42}, "fit": "3 cells of Zr₂N₂S(0001) on 1 of Cu₂O(111), with [01-10] along [10-1], in 31.1 Å² and 114 atoms; the film is strained by −4.2% and −4.2% in the plane and +3.3% along its normal", "values": {"valence_offset_eV": -0.33, "conduction_offset_eV": -0.85, "work_of_separation_J_per_m2": 1.37, "shortest_distance_across_A": 1.94, "interface_dipole_eV": -0.21, "alignment": "staggered (type II), with the lower conduction edge in Zr₂N₂S and the higher valence edge in Cu₂O"}, "standard_errors": {}, "definitions": {"valence_offset_eV": "The film's valence edge less the substrate's.", "conduction_offset_eV": "The film's conduction edge less the substrate's.", "work_of_separation_J_per_m2": "The energy to part the interface into two relaxed slabs, with the film still strained.", "shortest_distance_across_A": "The shortest distance between an atom of the substrate and one of the film.", "interface_dipole_eV": "How far joining raises the film's levels against the substrate's, from where a common vacuum level puts them."}, "search": ["the learned potential PET-MAD, with D3's dispersion, relaxed 32 placings, and has a work of separation of 1.49 J/m² for this one", "Cu₂O ends, before relaxing and in one cell of its face, in O, Cu₄ at 0.6 Å, O at 1.2 Å, O at 2.4 Å", "Zr₂N₂S ends, before relaxing and in one cell of its face, in N, Zr at 0.4 Å, S at 2.3 Å"], "other_endings": [], "bonding": "shortest distance across 1.94 Å (N–Cu, the film's atom first); contacts within 1.17 times their covalent radii and 0.7 Å of both atoms' shortest: N–Cu 3.2 per nm² at 1.94 Å, Zr–O 3.2 per nm² at 2.13 Å", "structure": {"cell_A": [[5.996, 0.0, 0.0], [-2.998, 5.193, 0.0], [0.0, 0.0, 60.48]], "symbols": "O Cu Cu Cu Cu O O Cu Cu Cu Cu O O Cu Cu Cu Cu O O Cu Cu Cu Cu O O Cu Cu Cu Cu O O Cu Cu Cu Cu O O Cu Cu Cu Cu O O Cu Cu Cu Cu O O Cu Cu Cu Cu O N Zr S Zr N N Zr S Zr N N Zr S Zr N N Zr S Zr N N Zr S Zr N N Zr S Zr N N Zr S Zr N N Zr S Zr N N Zr S Zr N N Zr S Zr N N Zr S Zr N N Zr S Zr N", "substrate_atoms": 54, "positions_from_the_learned_potential_A": [[3.0, 1.24, 6.68], [0.07, 2.38, 7.57], [4.49, 0.47, 7.35], [1.52, 0.44, 7.34], [2.97, 2.92, 7.35], [3.0, 4.71, 7.84], [-0.02, 3.45, 9.13], [3.0, 4.97, 9.68], [1.47, 2.62, 9.8], [-1.5, 2.6, 9.79], [-0.01, 5.18, 9.71], [2.99, 1.71, 10.32], [0.0, 0.0, 11.51], [3.0, 1.73, 12.13], [-1.5, 4.33, 12.13], [1.5, 4.33, 12.13], [-0.0, 1.73, 12.13], [-0.0, 3.46, 12.74], [3.0, 1.73, 13.96], [-0.0, 3.46, 14.57], [4.5, 0.87, 14.57], [1.5, 0.87, 14.57], [3.0, 3.46, 14.57], [0.0, 0.0, 15.19], [0.0, 3.46, 16.41], [0.0, 0.0, 17.02], [1.5, 2.6, 17.02], [-1.5, 2.6, 17.02], [3.0, -0.0, 17.02], [3.0, 1.73, 17.63], [0.0, 0.0, 18.86], [3.0, 1.73, 19.47], [-1.5, 4.33, 19.47], [1.5, 4.33, 19.47], [0.0, 1.73, 19.47], [0.0, 3.46, 20.08], [3.0, 1.73, 21.3], [0.0, 3.46, 21.92], [4.5, 0.87, 21.92], [1.5, 0.87, 21.92], [3.0, 3.46, 21.92], [0.0, 0.0, 22.47], [-0.03, 3.45, 23.75], [2.91, 5.15, 24.27], [1.47, 2.56, 24.4], [4.45, 2.54, 24.36], [2.98, 0.0, 24.43], [2.96, 1.72, 25.15], [2.88, 5.07, 26.08], [3.17, 2.27, 26.99], [-1.48, 4.32, 26.42], [1.35, 4.21, 26.61], [-0.1, 1.64, 26.5], [-0.15, 3.31, 27.18], [-0.4, 2.95, 53.8], [0.6, 1.22, 53.18], [1.6, 2.95, 51.28], [0.6, 1.22, 49.36], [-0.4, 2.95, 48.86], [0.6, 1.22, 47.1], [-0.4, 2.95, 46.59], [1.6, 2.95, 44.66], [-0.4, 2.95, 42.73], [0.6, 1.22, 42.22], [-0.4, 2.95, 40.47], [0.6, 1.22, 39.96], [1.6, 2.95, 38.03], [0.6, 1.22, 36.1], [-0.4, 2.95, 35.59], [0.6, 1.22, 33.84], [-0.4, 2.95, 33.35], [1.58, 2.96, 31.41], [-0.38, 2.99, 29.27], [0.63, 1.19, 28.91], [2.6, 4.68, 53.8], [3.6, 2.95, 53.18], [-1.4, 4.68, 51.28], [3.6, 2.95, 49.36], [2.6, 4.68, 48.86], [3.6, 2.95, 47.1], [2.6, 4.68, 46.59], [-1.4, 4.68, 44.66], [2.6, 4.68, 42.73], [3.6, 2.95, 42.22], [2.6, 4.68, 40.47], [3.6, 2.95, 39.96], [-1.4, 4.68, 38.03], [3.6, 2.95, 36.1], [2.6, 4.68, 35.59], [3.6, 2.96, 33.85], [2.6, 4.69, 33.35], [-1.39, 4.63, 31.4], [2.62, 4.71, 29.61], [3.5, 2.92, 28.76], [2.6, 1.22, 53.8], [0.6, 4.68, 53.18], [4.6, 1.22, 51.28], [0.6, 4.68, 49.36], [2.6, 1.22, 48.86], [0.6, 4.68, 47.1], [2.6, 1.22, 46.59], [4.6, 1.22, 44.66], [2.6, 1.22, 42.73], [0.6, 4.68, 42.22], [2.6, 1.22, 40.47], [0.6, 4.68, 39.96], [4.6, 1.22, 38.03], [0.6, 4.68, 36.1], [2.6, 1.22, 35.59], [0.6, 4.68, 33.84], [2.6, 1.23, 33.35], [4.62, 1.27, 31.43], [2.59, 1.23, 29.65], [0.68, 4.8, 29.03]], "relaxed_positions_A": [[3.0, 1.24, 6.68], [0.07, 2.38, 7.57], [4.49, 0.47, 7.35], [1.52, 0.44, 7.34], [2.97, 2.92, 7.35], [3.0, 4.71, 7.84], [-0.02, 3.45, 9.13], [3.0, 4.97, 9.68], [1.47, 2.62, 9.8], [-1.5, 2.6, 9.79], [-0.01, 5.18, 9.71], [2.99, 1.71, 10.32], [0.0, 0.0, 11.51], [3.0, 1.73, 12.13], [-1.5, 4.33, 12.13], [1.5, 4.33, 12.13], [0.0, 1.73, 12.13], [0.0, 3.46, 12.74], [3.0, 1.73, 13.96], [0.0, 3.46, 14.57], [4.5, 0.87, 14.57], [1.5, 0.87, 14.57], [3.0, 3.46, 14.57], [0.0, 0.0, 15.19], [0.0, 3.46, 16.41], [0.0, 0.0, 17.02], [1.5, 2.6, 17.02], [-1.5, 2.6, 17.02], [3.0, 0.0, 17.02], [3.0, 1.73, 17.63], [0.0, 0.0, 18.86], [3.0, 1.73, 19.47], [-1.5, 4.33, 19.47], [1.5, 4.33, 19.47], [0.0, 1.73, 19.47], [0.0, 3.46, 20.08], [3.0, 1.73, 21.3], [0.0, 3.46, 21.92], [4.5, 0.87, 21.92], [1.5, 0.87, 21.92], [3.0, 3.46, 21.92], [0.0, 0.0, 22.46], [-0.04, 3.46, 23.75], [2.92, 5.14, 24.27], [1.46, 2.56, 24.42], [4.42, 2.56, 24.37], [2.97, 0.01, 24.43], [2.94, 1.73, 25.18], [2.88, 5.06, 26.09], [3.19, 2.27, 27.01], [-1.46, 4.34, 26.44], [1.35, 4.2, 26.59], [-0.14, 1.63, 26.48], [-0.15, 3.3, 27.19], [-0.36, 2.94, 53.87], [0.64, 1.21, 53.25], [1.64, 2.94, 51.34], [0.64, 1.21, 49.43], [-0.36, 2.94, 48.93], [0.64, 1.21, 47.17], [-0.36, 2.94, 46.66], [1.64, 2.94, 44.73], [-0.36, 2.94, 42.8], [0.64, 1.21, 42.29], [-0.36, 2.94, 40.54], [0.64, 1.21, 40.03], [1.64, 2.94, 38.1], [0.64, 1.21, 36.17], [-0.36, 2.94, 35.66], [0.64, 1.2, 33.89], [-0.36, 2.94, 33.39], [1.61, 2.95, 31.46], [-0.34, 2.96, 29.28], [0.67, 1.16, 28.97], [2.63, 4.67, 53.87], [3.63, 2.94, 53.25], [-1.36, 4.67, 51.34], [3.64, 2.94, 49.43], [2.64, 4.67, 48.93], [3.64, 2.94, 47.17], [2.64, 4.67, 46.66], [-1.36, 4.67, 44.73], [2.64, 4.67, 42.8], [3.64, 2.94, 42.29], [2.64, 4.67, 40.54], [3.64, 2.94, 40.03], [-1.36, 4.67, 38.1], [3.64, 2.94, 36.17], [2.64, 4.67, 35.66], [3.63, 2.94, 33.9], [2.63, 4.67, 33.39], [-1.35, 4.61, 31.44], [2.65, 4.69, 29.64], [3.53, 2.9, 28.81], [2.63, 1.21, 53.87], [0.64, 4.67, 53.25], [4.63, 1.21, 51.34], [0.64, 4.67, 49.43], [2.64, 1.21, 48.93], [0.64, 4.67, 47.17], [2.64, 1.21, 46.66], [4.64, 1.21, 44.73], [2.64, 1.21, 42.8], [0.64, 4.67, 42.29], [2.64, 1.21, 40.54], [0.64, 4.67, 40.03], [4.64, 1.21, 38.1], [0.64, 4.67, 36.17], [2.64, 1.21, 35.66], [0.64, 4.67, 33.89], [2.64, 1.21, 33.39], [4.66, 1.26, 31.47], [2.62, 1.21, 29.67], [0.71, 4.78, 29.06]], "largest_force_eV_per_A": 0.072}, "notes_on_the_results": {"warnings": ["In the slab of Zr₂N₂S, the elements' potentials have shifted from the bulk's by amounts that differ by 0.35 eV, and their mean places its edges."]}, "run_times": ["structure search with the learned potential PET-MAD and D3 (114 atoms): 207 s on 16 vCPUs (AMD EPYC).", "r²SCAN+rVV10 potentials and edges of a bulk crystal in our DFT code, 2 runs (6 to 10 atoms): 6 to 8 s each on 16 vCPUs (AMD EPYC).", "HSE06 band edges of a bulk crystal in our DFT code, 2 runs (6 to 10 atoms): 9 s each on 16 vCPUs (AMD EPYC).", "r²SCAN+rVV10 relaxation of a slab in our DFT code, 3 runs (54 to 114 atoms): 83 to 1,209 s each on 16 vCPUs (AMD EPYC, Intel Xeon).", "r²SCAN+rVV10 single point of a slab in our DFT code, 3 runs (54 to 114 atoms): 38 to 138 s each on 16 vCPUs (AMD EPYC, Intel Xeon)."]}